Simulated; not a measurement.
{"property": "nucleation of a metal on a surface: a small cluster, flat against heaped", "metal": "Pt", "atoms": 6, "substrate": "Al(111)", "series": ["Pt clusters on Al(111), by the number of atoms", "Clusters of 6 atoms on Al(111), by the metal", "Clusters of 6 Pt atoms, by the substrate"], "slab": "The slab was cut from the bulk crystal, and its lowest 32 atoms are held. Its cell has 64 atoms.", "method": "Plane-wave PAW DFT, with a dipole correction, a 3×3 k-mesh and 0.15 eV of Gaussian smearing, from which the energies are extrapolated to none. r²SCAN+rVV10 (cutoff 570 eV) chose the structures. RPBE (420 eV) and PBEsol (420 eV) relaxed those again wherever they give a value, with no wider search. Each of these has its own lattice constant. In the DFT code each final energy had a search for lower electronic states with collinear spins, which doesn't try every magnetic order. There is no spin–orbit, zero-point or thermal term, and no vibrations were calculated. The free atom is in each method's lowest state, which needn't be the real atom's.", "search": "The learned potentials PET-MAD-S v1.6.0 and PET-OMat-S v1.0.0 (with D3) relaxed 260 random, grown and altered starts, and any that split or came within 4.3 Å of its periodic image was dropped. r²SCAN+rVV10 at 450 eV on a 2×2 k-mesh shifted off Γ began to relax 14 of their low structures, and went on with 7, of which 4 had the full settings. A potential also chose some of the relaxations' steps, but every structure here ends on DFT's own forces (at most 0.06 eV/Å, or 0.08 in the other relaxed methods).", "definitions": "A cluster is heaped if an atom sits on top of others, or stands over 1.2 Å above one and clearly further from the slab, so an upright one counts. Any other is called flat, and can be tilted, puckered or even three-dimensional. Either may be a saddle. One under which a bond of the slab has parted counts apart, as reacted. Reactions, alloying and defects weren't searched for. But for their difference, the energies are of the lower of flat and heaped, and a positive binding is a gain.", "known_errors": "This method missed our own marks against measurements. In r²SCAN+rVV10, dimers' binding on metals had a median error of 47% (0.09 eV; always guessing the measured median gives 34%), too strong in 6 of 14, with the right sign in 10 of 11 changes over 0.1 eV. Lone atoms' binding, nearly all on metals, had a median error of 26% (0.53 eV; always guessing the measured median gives 15%), too strong in 21 of 26, with the right sign in 48 of 62 changes over 0.1 eV. Whether the flat cluster of six is the lower gave the observed wetting in 50 of 59 pairs, and wrongly said 'wets' in 9 and 'does not wet' in 0, while guessing that metals alone are wetted gets 50. No nitride, silica or passivated face was among these. A search of twice the effort from another seed, on 25 random pairs of this sort, ended over 0.1 eV lower for 8 of 129 structures and as much higher for 1 (by at most 1.2 eV, or 11% of that one's binding against free atoms). It found 6 forms that the first hadn't, and missed 3. With a denser mesh (and a metal one layer thicker) or a wider sheet, the binding per atom of 12 clusters of four against free atoms moved by at most 0.09 eV (2%). Heaped less flat moved by at most 0.11 eV (10% of its mean size), but for one case whose new search missed the lowest heap, by 2.0 eV.", "doubts": ["Some of these results are doubtful; see the notes after them."], "energies_eV": {"heaped less flat, for the whole cluster (positive if flat is lower)": {"r²SCAN+rVV10": 1.37}, "binding per atom, against lone adatoms": {"r²SCAN+rVV10": 0.13, "RPBE": -0.04, "PBEsol": 0.16}, "binding of the last atom, against a lone adatom": {"r²SCAN+rVV10": 0.06, "RPBE": -0.24, "PBEsol": 0.02}, "energy per atom over the bulk metal": {"r²SCAN+rVV10": -0.44, "RPBE": -0.77, "PBEsol": -0.47}, "binding per atom, against free atoms": {"r²SCAN+rVV10": 6.55, "RPBE": 5.6, "PBEsol": 6.89}, "binding against two clusters, of 4 and 2 atoms": {"r²SCAN+rVV10": 0.2}, "binding against two clusters, of 3 and 3 atoms": {"r²SCAN+rVV10": -0.2, "RPBE": -0.67, "PBEsol": -0.34}}, "agreement_on_the_sign": {"binding per atom, against lone adatoms": "too close to tell, as a value is within 0.04 eV of zero"}, "changes_of_form": ["In RPBE the heaped cluster reacted with the surface.", "In PBEsol the heaped cluster reacted with the surface."], "reacted_over_the_lowest_intact_in_r²SCAN+rVV10_eV": -4.79, "structures_in_r²SCAN+rVV10": {"surface_cell_ang": [[11.28, 0.0], [5.64, 9.77]], "flat": {"shape": "planar", "raised_atoms": 0, "distances_between_neighbours_ang": [2.75, 2.75, 2.75, 2.75, 2.75, 2.75, 2.82, 2.82, 2.82], "each_atom's_nearest_in_the_slab_ang": ["Al 2.45, Al 2.45, Al 2.45", "Al 2.45, Al 2.45, Al 2.45", "Al 2.45, Al 2.45, Al 2.45", "Al 2.38, Al 2.38, Al 2.38", "Al 2.38, Al 2.38, Al 2.38", "Al 2.38, Al 2.38, Al 2.38"], "heights_over_the_clean_slab's_highest_atom_but_H_ang": [1.76, 1.76, 1.76, 1.66, 1.66, 1.66], "largest_move_of_a_slab_atom_but_H_ang": 0.2, "atoms'_Hirshfeld_moments_muB": [0.0, 0.0, 0.0, 0.0, 0.0, 0.0], "moment_of_the_cell_muB": 0.0, "work_function_eV": 4.65, "binding_within_the_cluster_lifted_off_and_frozen_eV": 16.82, "binding_of_that_frozen_cluster_to_the_slab_eV": 22.46, "distance_to_its_periodic_image_ang": 5.8, "atoms_from_its_middle_ang": ["Pt -1.41 0.81 0.05", "Pt 1.41 0.81 0.05", "Pt 0.00 -1.63 0.05", "Pt -2.75 -1.58 -0.05", "Pt 0.00 3.17 -0.05", "Pt 2.75 -1.59 -0.05"], "nearest_slab_atoms_ang": ["Al 2.98 0.11 -1.70", "Al 1.59 2.52 -1.70", "Al 1.39 -2.63 -1.70", "Al -1.58 2.52 -1.70", "Al -2.97 0.11 -1.70", "Al -1.39 -2.63 -1.70", "Al -4.29 -2.48 -1.63", "Al 0.00 4.95 -1.63", "Al 4.29 -2.47 -1.63", "Al 0.00 0.00 -1.78"]}, "heaped": {"shape": "three-dimensional", "raised_atoms": 1, "distances_between_neighbours_ang": [2.64, 2.65, 2.66, 2.72, 2.73, 2.81, 2.84, 2.85, 2.86, 3.08], "each_atom's_nearest_in_the_slab_ang": ["Al 2.38, Al 2.39, Al 2.52, Al 2.69", "Al 3.85", "Al 2.34, Al 2.42, Al 2.60, Al 2.64", "Al 2.40, Al 2.40, Al 2.43", "Al 2.37, Al 2.39, Al 2.41", "Al 2.34, Al 2.35, Al 2.40"], "heights_over_the_clean_slab's_highest_atom_but_H_ang": [1.69, 3.38, 1.57, 1.64, 1.72, 1.55], "largest_move_of_a_slab_atom_but_H_ang": 0.93, "atoms'_Hirshfeld_moments_muB": [0.0, 0.0, 0.0, 0.0, 0.0, 0.0], "moment_of_the_cell_muB": 0.0, "work_function_eV": 4.68, "binding_within_the_cluster_lifted_off_and_frozen_eV": 16.98, "binding_of_that_frozen_cluster_to_the_slab_eV": 20.93, "distance_to_its_periodic_image_ang": 6.2, "atoms_from_its_middle_ang": ["Pt -1.43 -2.06 -0.24", "Pt 0.02 -0.50 1.46", "Pt -1.52 0.66 -0.35", "Pt 1.56 0.80 -0.29", "Pt 1.43 -2.01 -0.20", "Pt -0.06 3.12 -0.38"], "nearest_slab_atoms_ang": ["Al -2.73 1.94 -1.90", "Al 0.20 1.59 -2.13", "Al -1.32 4.40 -1.89", "Al 1.84 -0.71 -2.14", "Al -2.68 -3.33 -1.82", "Al -1.06 -0.80 -2.23", "Al 0.15 -3.33 -1.74", "Al 3.23 1.72 -1.74", "Al 1.62 4.15 -1.74", "Al 3.11 -3.07 -1.58", "Al -3.60 -0.72 -1.08"]}, "reacted": {"shape": "three-dimensional", "distances_between_neighbours_ang": [2.85, 2.99, 3.0, 3.17, 3.33], "each_atom's_nearest_in_the_slab_ang": ["Al 2.43, Al 2.48, Al 2.63, Al 2.74", "Al 2.49, Al 2.50, Al 2.52, Al 2.60, Al 2.65, Al 2.78", "Al 2.34, Al 2.35, Al 2.50, Al 2.56", "Al 2.48, Al 2.61, Al 2.64, Al 2.64, Al 2.65, Al 2.77", "Al 2.44, Al 2.47, Al 2.48, Al 2.50, Al 2.51, Al 2.57", "Al 2.35, Al 2.43, Al 2.44, Al 2.47"], "heights_over_the_clean_slab's_highest_atom_but_H_ang": [1.48, 0.9, 2.13, -0.27, 1.04, 1.95], "slab_bonds_parted": {"Al–Al": 31}, "largest_move_of_a_slab_atom_but_H_ang": 2.77, "atoms'_Hirshfeld_moments_muB": [0.0, 0.0, 0.0, 0.0, 0.0, 0.0], "moment_of_the_cell_muB": 0.0, "work_function_eV": 4.51, "distance_to_its_periodic_image_ang": 4.6, "atoms_from_its_middle_ang": ["Pt -0.31 4.20 0.27", "Pt 2.44 -0.02 -0.31", "Pt 1.96 -2.55 0.93", "Pt -1.93 0.10 -1.47", "Pt -1.90 -2.97 -0.17", "Pt -0.27 1.24 0.75"], "nearest_slab_atoms_ang": ["Al 2.53 -2.41 -1.34", "Al 0.52 1.08 -1.46", "Al 0.21 -4.03 0.46", "Al 1.13 3.83 -1.65", "Al 1.81 2.50 0.67", "Al -2.15 2.41 -0.29", "Al -0.12 -1.19 0.33", "Al -3.91 -1.76 -0.95", "Al -3.86 -4.25 0.62", "Al -3.22 -0.28 -3.56", "Al -0.52 6.19 -1.18", "Al 4.09 1.78 -0.78", "Al -1.64 -2.64 -2.63", "Al 2.93 -4.74 0.23", "Al -1.79 -5.30 -1.08", "Al 4.77 -0.88 -0.77", "Al -0.35 -0.34 -3.55", "Al -4.44 0.87 -1.21", "Al 2.53 -0.11 -2.95", "Al -1.78 2.18 -3.33"]}}, "lone_adatom": {"binding_against_the_free_atom_eV": {"r²SCAN+rVV10": 6.42, "RPBE": 5.63, "PBEsol": 6.73}, "in_r²SCAN+rVV10": {"each_atom's_nearest_in_the_slab_ang": ["Al 2.36, Al 2.36, Al 2.36"], "heights_over_the_clean_slab's_highest_atom_but_H_ang": [1.62], "largest_move_of_a_slab_atom_but_H_ang": 0.15, "atoms'_Hirshfeld_moments_muB": [0.0], "moment_of_the_cell_muB": 0.0, "work_function_eV": 4.19}}, "free_atom's_unpaired_electrons": {"r²SCAN+rVV10": 2.0, "RPBE": 2.0, "PBEsol": 2.0}, "bulk_metal_cohesive_energy_eV": {"r²SCAN+rVV10": 6.11, "RPBE": 4.83, "PBEsol": 6.41}, "clean_slab_in_r²SCAN+rVV10": {"work_function_eV": 4.14}, "other_runs": "Those of the lone adatom, the clean slab and the other references are in this pair's record of two atoms, and each smaller cluster's in its own.", "notes_on_the_results": {"doubts": ["With 4, 5 and 6 Pt a learned potential gave a lower structure that came too near its periodic image, such as an endless chain, so a larger cell may hold a lower and longer shape.", "With 4, 5 and 6 Pt a reacted structure lies lower in r²SCAN+rVV10, so the intact ones that the energies use are only metastable.", "The program questioned the state or energy of the free atom in PBEsol (fractionally_occupied_shell)."]}, "run_times": ["search for a cluster's structures on the learned potential PET-MAD-S v1.6.0 (70 atoms): 1,600 s on 8 vCPUs (AMD EPYC).", "search for a cluster's structures on the learned potential PET-OMat-S v1.0.0 (70 atoms): 675 s on 8 vCPUs (Intel Xeon).", "r²SCAN+rVV10 points of a first look at a cluster (first steps chosen on PET-MAD-S v1.6.0, corrected to them), in the DFT code, 6 runs (70 atoms): 53 to 163 s each on 8 vCPUs (AMD EPYC 9755, Intel Xeon).", "r²SCAN+rVV10 points of a first look at a cluster (first steps chosen on PET-OMat-S v1.0.0, corrected to them), in the DFT code, 8 runs (70 atoms): 44 to 101 s each on 8 vCPUs (AMD EPYC, AMD EPYC 9755, Intel Xeon).", "r²SCAN+rVV10 points that relax a cluster (first steps chosen on PET-OMat-S v1.0.0, corrected to them), in the DFT code (70 atoms): 220 s on 8 vCPUs (AMD EPYC).", "r²SCAN+rVV10 points that relax a cluster (first steps chosen on PET-MAD-S v1.6.0, corrected to them), in the DFT code (70 atoms): 106 s on 8 vCPUs (Intel Xeon).", "r²SCAN+rVV10 points that relax a cluster, with the search for lower states (first steps chosen on PET-OMat-S v1.0.0, corrected to them), in the DFT code, 3 runs (70 atoms): 371 to 705 s each on 16 vCPUs (AMD EPYC 9755, Intel Xeon).", "r²SCAN+rVV10 points that relax a cluster, with the search for lower states (first steps chosen on PET-MAD-S v1.6.0, corrected to them), in the DFT code (70 atoms): 634 s on 16 vCPUs (AMD EPYC 9755).", "RPBE points that relax a cluster, with the search for lower states (first steps chosen on PET-OMat-S v1.0.0, corrected to them), in the DFT code (70 atoms): 185 s on 16 vCPUs (AMD EPYC).", "PBEsol points that relax a cluster, with the search for lower states (first steps chosen on PET-OMat-S v1.0.0, corrected to them), in the DFT code (70 atoms): 232 s on 16 vCPUs (Intel Xeon Platinum 8488C).", "r²SCAN+rVV10 single points of a cluster lifted off its slab, with the search for lower states, in the DFT code, 2 runs (6 atoms): 476 to 720 s each on 8 vCPUs (AMD EPYC 9755, Intel Xeon).", "RPBE points that relax a cluster, with the search for lower states (first steps chosen on PET-MAD-S v1.6.0, corrected to them), in the DFT code (70 atoms): 198 s on 16 vCPUs (AMD EPYC 9755).", "PBEsol points that relax a cluster, with the search for lower states (first steps chosen on PET-MAD-S v1.6.0, corrected to them), in the DFT code (70 atoms): 209 s on 16 vCPUs (Intel Xeon)."]}